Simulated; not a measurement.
{"formula": "Zr3Ru4Al", "space_group": "R-3m", "property": "Bader charges", "method": {"name": "r²SCAN, with Bader's analysis of the density", "program": "our DFT code", "known_error": "In our tests on over 100 crystals, our DFT code's and VASP's mean charges of an element differed by 0.01 e in the median, and by about 0.3 e at most, in perchlorates, where our DFT code's match a calculation with all the electrons."}, "notes": ["Sites are numbered by element in the order of the structure's list, and are given only where an element's atoms differ by 0.05 e or more.", "A Bader charge is not an oxidation state: in a salt it's usually smaller, and in an alloy it also counts how the atoms share the space.", "Our own script averages the atoms' charges, and gives any maximum of the density on a bond between two like atoms of a non-metal or metalloid to those atoms.", "Electrons between the atoms, as in an electride, count as an atom's unless the density has a maximum there."], "caution": "The crystal's structure or ground state is in some doubt; see the notes after the results.", "values": {"mean_charges_e": {"Zr": 1.57, "Ru": -1.54, "Al": 1.45}, "charges_of_unlike_sites_e": {"Ru1": -1.59, "Ru2": -1.49}, "mean_basin_volumes_Å3": {"Zr": 12.5, "Ru": 21.2, "Al": 8.3}}, "structure": {"cell": {"a": 4.52, "c": 22.154}, "sites": [["Zr", "3a", 0, 0, 0], ["Zr", "6c", 0, 0, 0.2448], ["Ru", "6c", 0, 0, 0.1245], ["Ru", "6c", 0, 0, 0.3759], ["Al", "3b", 0, 0, 0.5]], "relaxed_in": "r²SCAN", "starting_structure": "a guess, made by putting other elements into another crystal's structure, and relaxing or resizing it with learned potentials"}, "ground_state": {"method": "r²SCAN", "program": "our DFT code", "energy_above_hull_meV_per_atom": 0, "magnetic_order": "none"}, "notes_on_the_results": {"notes": ["The remaining notes are on the crystal's structure and ground state.", "Learned potentials relaxed some other structures of this formula and put them higher, and DFT didn't calculate them, so one may still be lower."]}, "run_times": {"this_property": ["Our DFT code, r²SCAN single point with Bader charges (8 atoms, 864 k-points): 18 s on 4 vCPUs (AMD EPYC)."]}}